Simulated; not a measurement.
{"property": "ideal shear strength", "host": "Zr", "host_structure": "hcp", "load": "shear on (0 0 0 1) along [2 -1 -1 0]", "series": ["Ideal strengths of hcp Zr", "The ideal strength of hcp crystals in shear on (0 0 0 1) along [2 -1 -1 0]"], "definition": "The crystal's (0 0 0 1) planes, whose normal is z, are sheared evenly towards [2 -1 -1 0], which is x, with its atoms and the other five stresses relaxed. The ideal strength is the first peak of the true stress against the engineering strain, along a path that keeps the cell's periodicity and the symmetry that the load leaves. It is an upper bound for a crystal with no defects, and real ones usually fail far below it.", "method": "r²SCAN, PBEsol and RPBE each relaxed the crystal and followed its own path, in VASP 6.6.1 (a patched build), in a cell of 2 atoms with 8,232 k-points and Methfessel–Paxton smearing of 0.16 eV. All values are from plane waves to 600 eV and the PAW dataset Zr_sv_GW. Stresses were corrected for the basis's Pulay stress. An optimiser of ours relaxed whatever the load's symmetry leaves free, until what was left should change the stress by about 1% or 0.02 GPa, though a point, even the peak, can be some 6% high where the crystal is about to give way. The highest point was then nudged, within that symmetry, and relaxed again more tightly. A fall of under 2% or 0.12 GPa isn't counted as a peak. The peak is the highest calculated point, so its strain can be off by half a step, and its stress can be about 2% low. The runs had no spin, and at the highest stress a start from parallel moments found no lower state. r²SCAN's path was tested near its highest stress, and further back if it was unstable there. The test took the phonons by finite displacements (Phonopy), at the 16 wavevectors of a supercell of 32 atoms with 120 k-points, and long waves in every direction from the elastic constants under that stress. It misses instabilities at other wavevectors, and any that has healed by that strain. Wavevectors are in the conventional cell's reciprocal vectors. There is no spin–orbit coupling, zero-point motion or temperature.", "known_errors": "On the cases calculated so far, the main method missed its check against published measurements, most of them taken from abstracts or at second hand: a crystal's lowest limit in shear differed from the stress at an indenter's first pop-in by 38% (1.9 GPa) at the median of 22 crystals, and was the higher in 12, and the order was right in 83% of the pairs whose measurements differ by over 30%. In a sample of cases, a finer k-mesh with less smearing moved most peaks by under 1%, but several metals' by up to 7%. Where a curve pauses, the mesh can also decide whether that pause counts as the first peak, and so change the value severalfold. Single points in a second code, our DFT code, on the same structures gave most peak stresses within 2%, and all over 1 GPa within 6%. A metal's first slope is less certain than its peak. ", "peak_stress_GPa": {"r2SCAN": 3.69, "PBEsol": 2.37, "RPBE": 3.13}, "agreement": "The methods span 1.32 GPa, or 43% of their mean size.", "strain_at_the_peak_percent": {"r2SCAN": 17.5, "PBEsol": 15.2, "RPBE": 16.1}, "how_the_path_ends": {"r2SCAN, PBEsol and RPBE": "The stress passes through a smooth peak."}, "earlier_instability": "In r²SCAN no tested phonon or long wave is clearly unstable at a strain of 15.8%, where the stress is 99% of its highest.", "peak_stress_over_modulus_under_this_load_r2SCAN": 0.11, "unstrained_crystal": {"space_group": "P6_3/mmc (194)", "conventional_cell_to_which_the_indices_refer": {"r2SCAN": {"a_ang": 3.246, "c_ang": 5.153, "gamma": 120.0}, "PBEsol": {"a_ang": 3.187, "c_ang": 5.115, "gamma": 120.0}, "RPBE": {"a_ang": 3.262, "c_ang": 5.205, "gamma": 120.0}}, "modulus_under_this_load_from_the_elastic_constants_r2SCAN_GPa": 34, "the_same_from_a_parabola_through_the_path's_first_three_points_r2SCAN_GPa": 34, "structure_r2SCAN": {"cell_ang": [[3.246, 0.0, 0.0], [-1.623, 2.811, 0.0], [0.0, 0.0, 5.153]], "atoms_ang": ["Zr 0.000 1.874 1.288", "Zr 1.623 0.937 3.864"]}}, "path_r2SCAN": {"columns": ["strain_percent", "stress_GPa", "energy_meV_per_atom", "volume_change_percent", "strain_along_z_percent", "the_Zr–Zr_bond_that_stretches_most_ang"], "rows": ["0.0 | 0.0 | 0.0 | 0.0 | 0.0 | 3.186", "1.4 | 0.47 | 0.5 | 0.0 | 0.0 | 3.204", "3.5 | 1.15 | 3.0 | -0.1 | 0.0 | 3.233", "7.0 | 2.16 | 11.6 | -0.2 | 0.1 | 3.284", "10.5 | 2.93 | 24.8 | -0.4 | 0.2 | 3.343", "14.0 | 3.5 | 41.4 | -0.6 | 0.3 | 3.405", "15.8 | 3.66 | 50.6 | -0.8 | 0.3 | 3.438", "17.5 | 3.69 | 60.0 | -0.9 | 0.3 | 3.473", "19.2 | 3.59 | 69.4 | -1.1 | 0.3 | 3.508", "21.0 | 3.37 | 78.3 | -1.3 | 0.3 | 3.544"]}, "tests_of_stability_r2SCAN": {"columns": ["strain_percent", "lowest_phonon", "stiffness_of_the_softest_long_wave_GPa"], "rows": ["15.8 | 1.56 THz at q = (0.25, 0.125, 0) | 4.8"]}, "path_PBEsol_strain_percent_and_stress_GPa": "0.0 0.0; 1.4 0.31; 3.5 0.77; 7.0 1.53; 10.5 2.1; 12.2 2.27; 14.0 2.36; 15.2 2.37; 17.5 2.32; 21.0 2.0", "path_RPBE_strain_percent_and_stress_GPa": "0.0 0.0; 1.4 0.4; 3.5 0.98; 7.0 1.86; 10.5 2.59; 14.0 3.06; 16.1 3.13; 17.5 3.09; 19.2 3.01; 21.0 2.85", "at_the_highest_stress_r2SCAN": {"space_group": "C2/c (15)", "stresses_xx_yy_zz_yz_xz_xy_GPa_tension_positive": [-0.01, 0.02, -0.02, 0.0, 3.69, 0.0], "bonds_in_the_cell_with_their_lengths_unstrained_and_here_ang": ["2 Zr–Zr: 3.19 to 3.47", "2 Zr–Zr: 3.25 to 3.23", "4 Zr–Zr: 3.25 to 3.22", "2 Zr–Zr: 3.19 to 3.15", "2 Zr–Zr: 3.19 to 3.02"], "structure": {"cell_ang": [[3.232, 0.0, 0.0], [-1.616, 2.789, 0.0], [0.902, 0.0, 5.168]], "atoms_ang": ["Zr 0.225 1.921 1.292", "Zr 2.292 0.868 3.876"]}}, "run_times": ["r²SCAN relaxation of the crystal, in VASP (2 atoms): 543 s on 16 vCPUs (AMD EPYC).", "r²SCAN relaxations along the path, in VASP, 5 runs (2 atoms): 1,360 to 1,787 s each on 16 vCPUs (AMD EPYC, Intel Xeon).", "r²SCAN single point at the peak, and a trial of moments, in VASP (2 atoms): 1,489 s on 16 vCPUs (AMD EPYC).", "r²SCAN phonons and stiffness of the unstrained crystal, in VASP (36 atoms): 6,465 s on 32 vCPUs (AMD EPYC).", "r²SCAN phonons and stiffness of the strained crystal, in VASP (32 atoms): 13,946 s on 32 vCPUs (AMD EPYC).", "PBEsol relaxation of the crystal, in VASP (2 atoms): 96 s on 16 vCPUs (Intel Xeon).", "PBEsol relaxations along the path, in VASP, 2 runs (2 atoms): 825 to 1,452 s each on 16 vCPUs (AMD EPYC).", "RPBE relaxation of the crystal, in VASP (2 atoms): 95 s on 16 vCPUs (AMD EPYC).", "RPBE relaxations along the path, in VASP, 3 runs (2 atoms): 877 to 1,316 s each on 16 vCPUs (AMD EPYC, Intel Xeon)."]}